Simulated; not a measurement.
{"formula": "FrBa2Nb3O10", "space_group": "P4/mmm", "property": "lattice thermal conductivity", "of": {"temperature_K": 300}, "method": {"name": "harmonic phonons by finite displacements in r²SCAN", "program": "Our DFT code for the forces and phonopy 4.13 for the interpolation, with our own scripts for the force constants and sums", "known_error": "In our tests of r²SCAN, 11 of 136 crystals with a measured structure had an imaginary mode, and in 7 crystals whose lowest mode was at 20i to 73i cm⁻¹, VASP's lay within 9 cm⁻¹ of it."}, "notes": ["The vibrations are calculated without spin–orbit coupling, which can shift them with such heavy atoms.", "The remaining notes are on the crystal's structure and ground state.", "Nearly all the compounds of Fr from which the hull is built are copies of like elements' compounds, so a missing competing phase is likelier than usual.", "The gap in r²SCAN is typically 20 to 30% too narrow, by our tests."], "caution": "Some of these results are doubtful; see the notes after them.", "structure": {"cell": {"a": 3.982, "c": 15.875}, "sites": [["Fr", "1a", 0, 0, 0], ["Ba", "2g", 0, 0, 0.3578], ["Nb", "1d", 0.5, 0.5, 0.5], ["Nb", "2h", 0.5, 0.5, 0.2126], ["O", "2e", 0, 0.5, 0.5], ["O", "2h", 0.5, 0.5, 0.1022], ["O", "2h", 0.5, 0.5, 0.3763], ["O", "4i", 0, 0.5, 0.237]], "relaxed_in": "r²SCAN", "starting_structure": "a guess, made by putting other elements into another crystal's structure, with its cell estimated from like compounds, by learned potentials and a fit to DFT's volumes"}, "values": {"conductivity_W_per_m_K": null}, "ground_state": {"method": "r²SCAN", "program": "our DFT code", "energy_above_hull_meV_per_atom": 0, "magnetic_order": "none"}, "notes_on_the_results": {"notes": ["No conductivity was calculated, since the Boltzmann equation needs every phonon to be real.", "There are imaginary modes at 2 of the 6 wavevectors that were calculated. The lowest calculated mode is 48i cm⁻¹ at A. It has 100% of its kinetic energy on O, and moves the atoms mostly perpendicular to c. O moves furthest. So the crystal would distort at 0 K, unless zero-point motion prevents it. Heat can make such a structure stable, which harmonic phonons can't show."]}, "run_times": {"this_property": ["Our DFT code, r²SCAN single point (16 atoms, 128 k-points): 38 s on 4 vCPUs (Intel Xeon).", "Our DFT code, r²SCAN single point, 51 runs: from 14 s (16 atoms, 128 k-points) to 1.9 min (32 atoms, 64 k-points) on 16 vCPUs, summing to 54 min.", "Our DFT code, r²SCAN DFPT permittivity and Born charges with their ground state (16 atoms, 64 k-points, 128-point k-mesh for the field's response in a reduced basis): 2.4 min on 16 vCPUs (Intel Xeon).", "phonopy, phonon spectrum and thermal properties from given force constants (16 atoms): 3 s on 4 vCPUs (AMD EPYC).", "phonopy, phonon density of states from given force constants (16 atoms): 2 s on 4 vCPUs (AMD EPYC).", "Together these used 15 vCPU-hours."]}}